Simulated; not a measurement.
{"series": "Wet etching by H₂O₂ with F⁻, as an oxidant, with 3 further water molecules: Ge–GeH₃, with OH or GeH₃ on the centre", "what_changes": "the number of GeH₃ groups on the centre", "about": "These values are gathered from the members' own records, and the series may have further members that aren't given here. A pair of members is compared in the methods that have both. The methods disagree on it if two put it in opposite orders, each by more than any stated margin, and it's otherwise too close to tell if one is within that margin. Signs are counted likewise. A percentage is null where the mean size is within the margin. Agreement between methods doesn't show that they're right.", "quantities": [{"quantity": "the free-energy barrier at 25 °C, in kJ/mol, as the largest rise from the separate reactants, their complex or an intermediate", "methods_and_checks": ["Each cluster is a free molecule, whose name gives the bond that breaks after a dash, or as atoms 1 and 2 of its SMILES, and one step's rate isn't a film's etch rate. The functionals' values are def2-TZVPD single points by PySCF 2.15.1, in SMD water unless another continuum is named, on B3LYP-D4's structures, which a learned potential proposed, and with B3LYP-D4's vibrations. Any CCSD(T) is Psi4 1.11's DLPNO, with MP2's correction to the basis limit and ωB97M-V's solvation. The separate reactants are the cluster alone, and the etchant with its waters, each at 1 mol/L but for water, which is pure. Every method's barrier is along the path whose top is the lowest found by ωB97M-V, though it may start from a minimum beside that path, and every method's highest free energy is on that same path, which needn't be the lowest by the other methods. These calculations missed their check against measurements. ωB97M-V's barriers are 13 kJ/mol (17%) off on average for molecules in water, and order 49 of 53 clearly different pairs rightly, but its differences are about as far off as the measured ones are large. Against films' etch rates it's 27 kJ/mol (30%) off for Si, Ge and their compounds, and 44 (54%) too low for metals' oxides. It orders only 24 of 35 clear pairs of films rightly, and wrongly makes nitride faster than silica in dilute HF, and Ge slower than Si in H₂O₂.", "In our oxidations by peroxides, ωB97M-V is on average 14 kJ/mol (about 12% of the barrier) above CCSD(T) at 100 highest saddles whose O–O is over 1.7 Å, by up to 49, but on average level with it at 292 shorter ones. So a barrier with a long O–O is probably too high, and its choice between two mechanisms with unlike O–O lengths is unreliable.", "The products' complex is the lowest oxidised form that was found, which may lie further steps beyond the last saddle.", "The etchant's parts start together, and the cost of bringing them together from a dilute bath is left out."], "members": [{"member": "Ge(OH)₃–GeH₃", "note": "Oxidation in several steps. Its zero leaves out the coming together of F⁻ and H₂O₂ from a dilute bath, whose free energy is −6 kJ/mol by ωB97M-V at 1 mol/L, from three waters round each.", "ωB97M-V": 137.0, "PBE0-D3(BJ)": 113.6, "r²SCAN-D4": 72.7, "LC-ωPBE-D3(BJ)": 163.2, "ωB97M-V in C-PCM": 115.6}, {"member": "Ge(GeH₃)₂(OH)–GeH₃", "note": "Oxidation in several steps. Its zero leaves out the coming together of F⁻ and H₂O₂ from a dilute bath, whose free energy is −6 kJ/mol by ωB97M-V at 1 mol/L, from three waters round each.", "ωB97M-V": 146.0, "PBE0-D3(BJ)": 128.0, "r²SCAN-D4": 97.8, "LC-ωPBE-D3(BJ)": 171.4, "ωB97M-V in C-PCM": 126.0}, {"member": "Ge(GeH₃)₃–GeH₃", "note": "Oxidation in one step. Its zero leaves out the coming together of F⁻ and H₂O₂ from a dilute bath, whose free energy is −6 kJ/mol by ωB97M-V at 1 mol/L, from three waters round each.", "ωB97M-V": 177.7, "PBE0-D3(BJ)": 165.5, "r²SCAN-D4": 133.7, "LC-ωPBE-D3(BJ)": 205.7, "ωB97M-V in C-PCM": 166.1}], "agreement": {"margin": 4.0, "all methods": {"on_each_member's_sign": {"agree": 3, "disagree": 0}, "on_each_pair's_order": {"agree": 3, "disagree": 0}}, "PBE0-D3(BJ) against ωB97M-V": {"on_each_member's_sign": {"agree": 3, "disagree": 0}, "on_each_pair's_order": {"agree": 3, "disagree": 0}, "mean_difference": -17.9, "mean_absolute_difference_as_percent_of_the_mean_size": 11.6, "mean_absolute_difference_in_changes_between_members_as_percent_of_their_mean_size": 27.5}, "r²SCAN-D4 against ωB97M-V": {"on_each_member's_sign": {"agree": 3, "disagree": 0}, "on_each_pair's_order": {"agree": 3, "disagree": 0}, "mean_difference": -52.2, "mean_absolute_difference_as_percent_of_the_mean_size": 34.0, "mean_absolute_difference_in_changes_between_members_as_percent_of_their_mean_size": 49.9}, "LC-ωPBE-D3(BJ) against ωB97M-V": {"on_each_member's_sign": {"agree": 3, "disagree": 0}, "on_each_pair's_order": {"agree": 3, "disagree": 0}, "mean_difference": 26.5, "mean_absolute_difference_as_percent_of_the_mean_size": 17.3, "mean_absolute_difference_in_changes_between_members_as_percent_of_their_mean_size": 6.4}, "ωB97M-V in C-PCM against ωB97M-V": {"on_each_member's_sign": {"agree": 3, "disagree": 0}, "on_each_pair's_order": {"agree": 3, "disagree": 0}, "mean_difference": -17.7, "mean_absolute_difference_as_percent_of_the_mean_size": 11.5, "mean_absolute_difference_in_changes_between_members_as_percent_of_their_mean_size": 24.1}}}, {"quantity": "the path's highest free energy above the separate reactants at 25 °C, in kJ/mol", "methods_and_checks": ["Each cluster is a free molecule, whose name gives the bond that breaks after a dash, or as atoms 1 and 2 of its SMILES, and one step's rate isn't a film's etch rate. The functionals' values are def2-TZVPD single points by PySCF 2.15.1, in SMD water unless another continuum is named, on B3LYP-D4's structures, which a learned potential proposed, and with B3LYP-D4's vibrations. Any CCSD(T) is Psi4 1.11's DLPNO, with MP2's correction to the basis limit and ωB97M-V's solvation. The separate reactants are the cluster alone, and the etchant with its waters, each at 1 mol/L but for water, which is pure. Every method's barrier is along the path whose top is the lowest found by ωB97M-V, though it may start from a minimum beside that path, and every method's highest free energy is on that same path, which needn't be the lowest by the other methods. These calculations missed their check against measurements. ωB97M-V's barriers are 13 kJ/mol (17%) off on average for molecules in water, and order 49 of 53 clearly different pairs rightly, but its differences are about as far off as the measured ones are large. Against films' etch rates it's 27 kJ/mol (30%) off for Si, Ge and their compounds, and 44 (54%) too low for metals' oxides. It orders only 24 of 35 clear pairs of films rightly, and wrongly makes nitride faster than silica in dilute HF, and Ge slower than Si in H₂O₂.", "In our oxidations by peroxides, ωB97M-V is on average 14 kJ/mol (about 12% of the barrier) above CCSD(T) at 100 highest saddles whose O–O is over 1.7 Å, by up to 49, but on average level with it at 292 shorter ones. So a barrier with a long O–O is probably too high, and its choice between two mechanisms with unlike O–O lengths is unreliable.", "The products' complex is the lowest oxidised form that was found, which may lie further steps beyond the last saddle.", "The etchant's parts start together, and the cost of bringing them together from a dilute bath is left out."], "members": [{"member": "Ge(OH)₃–GeH₃", "ωB97M-V": 137.0, "PBE0-D3(BJ)": 113.6, "r²SCAN-D4": 72.7, "LC-ωPBE-D3(BJ)": 163.2, "ωB97M-V in C-PCM": 115.6}, {"member": "Ge(GeH₃)₂(OH)–GeH₃", "ωB97M-V": 146.0, "PBE0-D3(BJ)": 128.0, "r²SCAN-D4": 97.8, "LC-ωPBE-D3(BJ)": 171.4, "ωB97M-V in C-PCM": 126.0}, {"member": "Ge(GeH₃)₃–GeH₃", "ωB97M-V": 177.7, "PBE0-D3(BJ)": 165.5, "r²SCAN-D4": 133.7, "LC-ωPBE-D3(BJ)": 205.7, "ωB97M-V in C-PCM": 166.1}], "agreement": {"margin": 4.0, "all methods": {"on_each_member's_sign": {"agree": 3, "disagree": 0}, "on_each_pair's_order": {"agree": 3, "disagree": 0}}, "PBE0-D3(BJ) against ωB97M-V": {"on_each_member's_sign": {"agree": 3, "disagree": 0}, "on_each_pair's_order": {"agree": 3, "disagree": 0}, "mean_difference": -17.9, "mean_absolute_difference_as_percent_of_the_mean_size": 11.6, "mean_absolute_difference_in_changes_between_members_as_percent_of_their_mean_size": 27.5}, "r²SCAN-D4 against ωB97M-V": {"on_each_member's_sign": {"agree": 3, "disagree": 0}, "on_each_pair's_order": {"agree": 3, "disagree": 0}, "mean_difference": -52.2, "mean_absolute_difference_as_percent_of_the_mean_size": 34.0, "mean_absolute_difference_in_changes_between_members_as_percent_of_their_mean_size": 49.9}, "LC-ωPBE-D3(BJ) against ωB97M-V": {"on_each_member's_sign": {"agree": 3, "disagree": 0}, "on_each_pair's_order": {"agree": 3, "disagree": 0}, "mean_difference": 26.5, "mean_absolute_difference_as_percent_of_the_mean_size": 17.3, "mean_absolute_difference_in_changes_between_members_as_percent_of_their_mean_size": 6.4}, "ωB97M-V in C-PCM against ωB97M-V": {"on_each_member's_sign": {"agree": 3, "disagree": 0}, "on_each_pair's_order": {"agree": 3, "disagree": 0}, "mean_difference": -17.7, "mean_absolute_difference_as_percent_of_the_mean_size": 11.5, "mean_absolute_difference_in_changes_between_members_as_percent_of_their_mean_size": 24.1}}}]}